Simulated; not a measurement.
{"series": "Pairs of Ge on a site of Al with a defect on a site of N in wurtzite AlN, at the charge +2", "what_changes": "the partner", "about": "These values are gathered from the members' own records, and the series may have further members that aren't given here. A pair of members is compared in the methods that have both. The methods disagree on it if two put it in opposite orders, each by more than any stated margin, and it's otherwise too close to tell if one is within that margin. Signs are counted likewise. A percentage is null where the mean size is within the margin. Agreement between methods doesn't show that they're right.", "quantities": [{"quantity": "the relaxation volume with the Fermi level tied to the conduction band's edge, in Å³", "methods_and_checks": ["Plane-wave PAW DFT, from supercells' stresses, with each method on its own lattice. Against measurements, and as a share of their mean size, HSE06 missed the volumes of 12 dopants in Si, Ge, GaAs and diamond by 20% on average, the pressure shifts of 16 levels in Si, Ge, GaAs and InP by 19%, and the traceless dipoles of 6 defects in Si and diamond by 26%, with every clear sign right. Most of those levels' shifts are largely the band's own. No other host was checked, and so no oxide or nitride."], "members": [{"member": "O on a site of N", "note": "In the search this pair lay above its separated parts at every Fermi level, so it isn't bound, and would last only while they can't move.", "HSE06": 15.0, "DD-r²SCAN": 14.7, "r²SCAN": 14.8}, {"member": "S on a site of N", "note": "In the search this pair lay above its separated parts at every Fermi level, so it isn't bound, and would last only while they can't move.", "HSE06": 27.2, "DD-r²SCAN": 27.0, "r²SCAN": 27.1}, {"member": "a vacancy of N", "HSE06": 15.9, "DD-r²SCAN": 15.9, "r²SCAN": 15.9}], "agreement": {"margin": 0.7, "all methods": {"on_each_member's_sign": {"agree": 3, "disagree": 0}, "on_each_pair's_order": {"agree": 3, "disagree": 0}}, "DD-r²SCAN against HSE06": {"on_each_member's_sign": {"agree": 3, "disagree": 0}, "on_each_pair's_order": {"agree": 3, "disagree": 0}, "mean_difference": -0.167, "mean_absolute_difference_as_percent_of_the_mean_size": 0.9, "mean_absolute_difference_in_changes_between_members_as_percent_of_their_mean_size": 2.5}, "r²SCAN against HSE06": {"on_each_member's_sign": {"agree": 3, "disagree": 0}, "on_each_pair's_order": {"agree": 3, "disagree": 0}, "mean_difference": -0.1, "mean_absolute_difference_as_percent_of_the_mean_size": 0.5, "mean_absolute_difference_in_changes_between_members_as_percent_of_their_mean_size": 1.6}}}]}